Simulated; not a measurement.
{"reaction": "WOCl4 + HCOOH → WO(HCOO)Cl3 + HCl", "what": "Protolysis in the gas: the HCOO of HCOOH takes the place of Cl on W, and that leaves with its H.", "abbreviations": {"HCOO": "formate"}, "about": "One reaction of two uncharged molecules in the gas. The first is a precursor for atomic layer or chemical vapour deposition, a fragment of one or the product of its earlier exchanges, and the other a co-reactant, etchant, by-product or radical that it may meet. Such reactions run where doses overlap, and are only analogues of those on a surface. The reaction was listed by rule, so the same pair may react faster in another way, and its molecules may never have been made. Each is taken as a monomer, though some, such as BH3 and many of Al's, dimerise. Formulas show which atoms are joined, and no multiple bonds.", "method": {"program": "PySCF 2.15.1, in Gaussian basis sets with density fitting. Elements beyond Kr have scalar-relativistic core potentials, and lighter ones no relativity.", "search": "The learned potential OrbMol-v2 searched each molecule's shapes, conformers and spins. It sought the path from random guesses with the bonds half made, and by drawing the free molecules together, and followed each saddle down on both sides. Isomers of one complex are taken to interconvert freely.", "structures": "The lowest few forms of each molecule and the lowest path's saddles were relaxed in ωB97X-D3(BJ), in def2-TZVP with def2-SVP on C and H. So were that path's intermediates, and the reactants' complex and the deepest one where the potential binds them by over 34 kJ/mol, in one whole spin. That functional also gave the harmonic vibrations (by finite differences), the dipoles, the Mayer bond orders and the Hirshfeld charges, whose free atoms are spherical, spin-restricted Hartree–Fock ones.", "energies": "Single points on those structures in def2-TZVPD, with no counterpoise correction. ωB97M-V is the main method, and each molecule has the spin that is lowest in it. Open shells are unrestricted, and so is a singlet saddle, pair's complex or molecule with a partly filled d shell, where ωB97X-D3(BJ) finds that lower. Those states were tested for stability only in that functional, from which the others start. The d⁰ molecules of Cr, Ru and Os were tested too, unless a doubt says otherwise, but are taken as open shells only where all four functionals prefer that by 8 kJ/mol or more, since exact exchange favours it. Other singlet molecules are restricted and untested. r²SCAN has no exact exchange, and usually puts barriers too low. Spin–orbit coupling is left out, but for the levels of free O, OH and halogen atoms, which are from separate first-order PBE0 runs in our DFT code.", "CCSD(T)": "On restricted Hartree–Fock orbitals with a frozen core, in def2-TZVPP, plus MP2's change on going to def2-QZVPP. It isn't extrapolated to a complete basis. Transition metals' outer s and p shells, and the d shells of Ga to Br and In to I, are correlated in these valence bases with no counterpoise correction, which overbinds their saddles and complexes (by up to 26 kJ/mol, or 39%, in a few tests in MP2).", "thermal_terms": "Ideal gases at 1 bar, of rigid rotors with unscaled harmonic vibrations, each in one conformer. The entropy of modes under about 100 cm⁻¹ is damped by Grimme's formula. All the methods share these terms.", "rates": "Transition-state theory from the free reactants over each saddle, with Eckart's tunnelling. That is in series with their meeting, as hard spheres 5 Å across, and with the products' parting, by detailed balance with such a meeting (or for a single product, with its falling apart at kT/h). They're forward rates, in the limit of high pressure, with any complex in a steady state. An error of 10 kJ/mol changes one eightfold at 300 °C. The shared entropies' error can be tenfold too, and isn't in the spread."}, "known_errors": ["Against measurements on small molecules, ωB97M-V missed three of our five marks. Its reaction enthalpies are off by 7 kJ/mol on average (8%) in 27 cases with no transition metal, which passed, and by 20 (24%) in 14 with one, which missed. Its 16 rates of abstraction are off threefold on average, which passed. Its 12 other rates are off twentyfold, and their changes between like cases by 106%, which missed. The worst are its only two of transition metals: Ti(NMe2)4 with NH3 is ten million times too slow, for no known reason, and Fe(CO)4 with H2, which changes spin, 20,000 times too fast. Its 20 activation energies are off by 7 kJ/mol (42%), which missed. In that order CCSD(T), which lacks that Ti case, is off by 6%, 16%, elevenfold, eightfold and 21%. Four more cases have no calculated rate. Nearly all the rates are of silanes and germanes, and none is of Mo, W, Ru, Rh or Ir, nor of an exchange between centres, a silylation, an addition to an oxo or a transfer of O.", "In 47 random cases with a rate, most of them small, a separate search from other random starts gave one over ten times higher in 1 (2%), by 300,000 times, and over ten times lower in 2.", "DFT refines only the potential's lowest saddle for a stage, unless that fails. "], "molecules": {"WOCl4": {"spin": "singlet", "reacting_bonds": ["W–Cl 2.28 Å, order 1.10"], "charges_e": ["W +0.69"], "dipole_D": 0.46, "symmetry_number": 4}, "HCOOH": {"spin": "singlet", "reacting_bonds": ["H–O 0.97 Å, order 0.95"], "dipole_D": 1.52, "symmetry_number": 1}, "WO(HCOO)Cl3": {"spin": "singlet", "reacting_bonds": ["W–O 2.05 Å, order 0.70; summed over that group's 2 donor atoms, 1.03"], "charges_e": ["W +0.71"], "dipole_D": 1.74, "symmetry_number": 1}, "HCl": {"spin": "singlet", "reacting_bonds": ["H–Cl 1.28 Å, order 0.99"], "dipole_D": 1.26, "symmetry_number": 1}}, "reaction_enthalpy_at_298_K_kJ_mol": {"ωB97M-V": -10.3, "PW6B95-D3(BJ)": -2.3, "PBE0-D3(BJ)": 4.1, "r²SCAN-D4": -5.0, "CCSD(T)": -14.1, "range": "18.2 kJ/mol, of values near zero", "signs": "differ"}, "of_which_zero_point_kJ_mol": -10.5, "reaction_entropy_at_298_K_J_mol_K": -23.0, "ωB97M-V_reaction_free_energy_at_1_bar_kJ_mol": {"100 °C": -1.7, "200 °C": 0.3, "300 °C": 2.2, "400 °C": 3.9}, "paths": [{"whole_spin": "singlet", "tries": 192, "path": "The lowest found. A lower one may exist.", "stages": [{"saddle_between": "the reactants' complex and the products' complex, by descents in DFT", "imaginary_mode_cm-1": "47i", "enthalpy_over_the_free_reactants_at_298_K_kJ_mol": {"ωB97M-V": -12.8, "PW6B95-D3(BJ)": -6.5, "PBE0-D3(BJ)": -4.2, "r²SCAN-D4": -9.6, "CCSD(T)": -12.6, "range": "8.6 kJ/mol, 94% of their mean size", "signs": "agree"}, "of_which_zero_point_kJ_mol": -7.5, "entropy_at_298_K_J_mol_K": -152.3, "parting": ["W–Cl 4.10 Å, order 0.06", "H–O 1.98 Å, order 0.00"], "forming": ["W–O 1.98 Å, order 0.80; summed over that group's 2 donor atoms, 0.92", "H–Cl 1.29 Å, order 0.96"], "charge_on_the_first_reactants_atoms_e": 0.06, "structure_Å": "W 0.00 0.00 0.00; Cl -3.05 0.05 -2.74; Cl 0.57 -1.56 -1.55; Cl -1.67 1.16 1.02; Cl 0.09 1.59 -1.61; O 1.38 0.32 0.86; O -0.62 -1.53 1.09; C -1.74 -2.15 0.75; H -2.00 -2.99 1.42; O -2.42 -1.81 -0.19; H -3.03 -0.83 -1.79"}], "lowest_complexes_found": [{"what": "the reactants' complex", "enthalpy_over_the_free_reactants_at_298_K_kJ_mol": {"ωB97M-V": -71.4, "PW6B95-D3(BJ)": -65.2, "PBE0-D3(BJ)": -65.3, "r²SCAN-D4": -68.3, "range": "6.2 kJ/mol, 9% of their mean size", "signs": "agree"}, "entropy_at_298_K_J_mol_K": -155.9, "parting": ["W–Cl 2.37 Å, order 0.88", "H–O 0.99 Å, order 0.89"], "forming": ["W–O 2.36 Å, order 0.26", "H–Cl 2.15 Å, order 0.12"], "charge_on_the_first_reactants_atoms_e": -0.14}]}], "rates": {"°C": [100, 200, 300, 400], "log10_rate_constant_cm3_per_molecule_and_s": {"ωB97M-V": [-12.7, -12.9, -13.0, -13.1], "PW6B95-D3(BJ)": [-13.5, -13.6, -13.6, -13.6], "PBE0-D3(BJ)": [-13.9, -13.9, -13.8, -13.8], "r²SCAN-D4": [-13.1, -13.3, -13.3, -13.3], "CCSD(T)": [-12.7, -12.9, -13.0, -13.1], "range": [1.2, 1.0, 0.8, 0.7]}, "ωB97M-V_log10_chance_per_collision": [-3.2, -3.5, -3.7, -3.8], "ωB97M-V_limited_at_300_°C_by": "a saddle", "ωB97M-V_tunnelling_factor_at_the_highest_saddle": [1.0, 1.0, 1.0, 1.0]}, "doubts": ["Some of these results are doubtful; see the notes after them."], "notes_on_the_results": {"doubts": ["Its highest saddle lies below the free reactants in electronic energy, where transition-state theory overstates the rate. No barrier was sought on the way into the complex before it."]}, "run_times": ["search over shapes, conformers and spins, with the learned potential OrbMol-v2, 4 runs (2 to 9 atoms): 10 to 39 s each on 4 vCPUs (AMD EPYC).", "ωB97X-D3(BJ) relaxations and vibrations, and single points in four functionals, in PySCF, 2 runs (6 to 9 atoms): 356 to 675 s each on 8 vCPUs (AMD EPYC).", "ωB97X-D3(BJ) relaxations and vibrations, and single points in four functionals, in PySCF, 2 runs (2 to 5 atoms): 8 to 63 s each on 4 vCPUs (AMD EPYC).", "search for a reaction's path, with the learned potential OrbMol-v2, 2 runs (11 atoms): 122 to 464 s each on 16 vCPUs (AMD EPYC, Intel Xeon).", "ωB97X-D3(BJ) saddle search and vibrations, and single points in four functionals, in PySCF (11 atoms): 1,871 s on 16 vCPUs (AMD EPYC).", "ωB97X-D3(BJ) relaxation of a complex, its vibrations, and single points in four functionals, in PySCF (11 atoms): 1,054 s on 16 vCPUs (AMD EPYC).", "CCSD(T) in a triple-zeta basis, and MP2 in that and a quadruple-zeta one, in PySCF (11 atoms): 3,342 s on 32 vCPUs (Intel Xeon).", "CCSD(T) in a triple-zeta basis, and MP2 in that and a quadruple-zeta one, in PySCF (6 atoms): 892 s on 8 vCPUs (AMD EPYC).", "CCSD(T) in a triple-zeta basis, and MP2 in that and a quadruple-zeta one, in PySCF, 2 runs (2 to 5 atoms): 4 to 26 s each on 4 vCPUs (AMD EPYC).", "CCSD(T) in a triple-zeta basis, and MP2 in that and a quadruple-zeta one, in PySCF (9 atoms): 1,590 s on 16 vCPUs (Intel Xeon)."]}